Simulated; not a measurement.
{"material": "R-3m PtCoO₂(01-12) on R3m RbIO₃(11-20)", "family": "metals on semiconductors and insulators", "design": {"substrate": "RbIO3", "film": "PtCoO2", "fit": 1}, "method": "One abrupt interface between two stoichiometric slabs in vacuum, at 0 K, with the film strained to the substrate. Indices are on the axes of each space group's standard setting. Each crystal was relaxed beforehand in r²SCAN+rVV10 in VASP. The learned potential PET-MAD ranked its faces and endings, and with D3 chose the arrangement, and but for magnetic metals and some other magnets set the film's thinning and inner displacements and each slab's far face, which DFT holds as they are. r²SCAN+rVV10 in our DFT code (PAW, 480 eV, dipole correction) relaxed up to 6 Å on each side of the interface, and the same atoms of each slab alone, for up to three pairs of endings. The values are those of the pair with the highest work of separation less the cost of its two cuts, which is the potential's less what the bare slabs gain in DFT. Band edges are those of the unstrained bulk crystals in HSE06, plus any spin–orbit shift from r²SCAN in VASP, lined up by the atoms' potentials in each slab's middle, and followed to the interface along any field there.", "check_against_measurements": {"summary": "The barriers were compared with published measurements on 249 pairs, whatever face was measured and with a pair's two barriers related by its measured gap, and were 0.45 eV off for electrons and 0.53 for holes (root mean square), with the largest misses on wide gaps. Their differences between two substrates under one metal beat predicting none, though for electrons only narrowly without the gaps of over 5 eV, but those between two metals on one substrate didn't: they were 0.44 eV off against 0.38, though 70% of those measured at 0.2 eV or more had the right sign. The works were compared with those of 62 pairs, mostly from liquid drops on ceramics or glass and then raised by 28% (the median by which the solid metals' calculated surface energies exceed their liquids' measured surface tensions), and were 0.76 J/m² too high on average, most of all on nitrides, SiC and diamond, and their differences were worse than predicting none (1.04 against 0.54 J/m²). The dipole is unchecked. Where two metals' barriers were calculated to differ by 0.65 eV or more, the measured difference was typically a third of that, so a ranking of metals is the calculation's, and may not hold in real contacts. The 25 electron barriers that were calculated at 0.6 eV or less, with 1.5 eV or more for holes, were 0.5 eV too low on average. About a fifth of the library was added after this comparison: most of its magnets, ordered alloys and semimetals, every crystal of over 24 atoms, and those with Pr, Nd or a noble gas. Eleven electron barriers with those metals, seven of them Cr's, were then 0.77 eV off, or 0.43 without Cr on BN, which was 2.2 eV too low. Three more were stopped unfinished.", "properties": {"electron barrier": {"bar": "missed, with an error in a change of substrate of 0.63 eV, against a bar of 0.40 and 1.31 for predicting no change", "least_change_taken_as_resolved": "0.65 eV"}, "hole barrier": {"bar": "missed, with an error in a change of substrate of 0.80 eV, against a bar of 0.40 and 1.71 for predicting no change", "least_change_taken_as_resolved": "0.8 eV"}}, "failed": {"a barrier's change between two metals on one substrate": "an error of 0.44 eV, against a bar of 0.40 and 0.38 for predicting no change", "work of separation": "an error in a change of 1.04 J/m², against a bar of 0.45 and 0.54 for predicting no change"}}, "warnings": ["Nothing tests how far the two crystals would react in time, or whether this interface could be grown. Other faces, endings or oxygen contents can give very different values."], "caution": "Some of these results are doubtful; see the notes after them.", "substrate": {"formula": "RbIO3", "space_group": "R3m", "lattice_lengths_A": [6.315, 6.315, 7.751], "face": "(11-20)", "cells_in_the_ending": 1, "outer_planes_before_relaxing": "O, RbIO at 1.4 Å, O at 2.8 Å", "on_the_relaxed_bare_face": "each element's outermost atom lies at a depth of 0.0 Å for O, 1.1 Å for I and 1.2 Å for Rb", "hse06_gap_eV": 3.59, "r2scan_rvv10_gap_without_spin_orbit_coupling_eV": 3.05, "spin_orbit_coupling_included": true, "bare_ionisation_energy_eV": 6.67, "bare_electron_affinity_eV": 3.09}, "film": {"formula": "PtCoO2", "space_group": "R-3m", "lattice_lengths_A": [2.815, 2.815, 17.819], "face": "(01-12)", "cells_in_the_ending": 1, "outer_planes_before_relaxing": "O, PtCo at 0.5 Å, O at 1.1 Å, O at 2.4 Å", "on_the_relaxed_bare_face": "each element's outermost atom lies at a depth of 0.0 Å for O, 0.5 Å for Co and 0.5 Å for Pt", "note": "The lattice lengths are the unstrained crystal's, and the bare levels the strained film's.", "bare_work_function_eV": 5.01}, "fit": "5 cells of PtCoO₂(01-12) on 3 of RbIO₃(11-20), with [01-1-1] along [1-102], in 84.8 Å² and 190 atoms; the film is strained by +2.7% and −4.8% in the plane and +0.8% along its normal", "values": {"electron_barrier_eV": 0.65, "hole_barrier_eV": 2.94, "work_of_separation_J_per_m2": 1.14, "shortest_distance_across_A": 1.89, "interface_dipole_eV": 1.27}, "standard_errors": {}, "definitions": {"electron_barrier_eV": "The substrate's conduction edge less the Fermi level.", "hole_barrier_eV": "The Fermi level less the substrate's valence edge.", "work_of_separation_J_per_m2": "The energy to part the interface into two relaxed slabs, with the film still strained.", "shortest_distance_across_A": "The shortest distance between an atom of the substrate and one of the film.", "interface_dipole_eV": "How far joining raises the film's levels against the substrate's, from where a common vacuum level puts them."}, "search": ["the learned potential PET-MAD, with D3's dispersion, relaxed 32 placings, and has a work of separation of 1.19 J/m² for this one", "RbIO₃ ends, before relaxing and in one cell of its face, in O, RbIO at 1.4 Å, O at 2.8 Å", "PtCoO₂ ends, before relaxing and in one cell of its face, in O, PtCo at 0.5 Å, O at 1.1 Å, O at 2.4 Å"], "other_endings": [], "bonding": "shortest distance across 1.89 Å (Co–O, the film's atom first); contacts within 1.17 times their covalent radii and 0.7 Å of both atoms' shortest: Co–O 4.7 per nm² at 1.89–1.95 Å, O–I 1.2 per nm² at 2.35 Å, Pt–Rb 5.9 per nm² at 3.34–3.90 Å", "structure": {"cell_A": [[0.013, 6.324, 0.0], [-13.405, 0.0, 0.0], [0.0, 0.0, 43.2]], "symbols": "O Rb I O O O Rb I O O O Rb I O O O Rb I O O O Rb I O O O Rb I O O O Rb I O O O Rb I O O O Rb I O O O Rb I O O O Rb I O O O Rb I O O O Rb I O O O Rb I O O O Rb I O O O Rb I O O O Rb I O O O Rb I O O O Co Pt O O Co Pt O O Co Pt O O Co Pt O O Co Pt O O Co Pt O O Co Pt O O Co Pt O O Co Pt O O Co Pt O O Co Pt O O Co Pt O O Co Pt O O Co Pt O O Co Pt O O Co Pt O O Co Pt O O Co Pt O O Co Pt O O Co Pt O O Co Pt O O Co Pt O O Co Pt O O Co Pt O O Co Pt O", "substrate_atoms": 90, "positions_from_the_learned_potential_A": [[-6.66, 1.74, 6.66], [-8.9, 3.22, 7.86], [-6.61, 0.27, 7.72], [-4.8, 6.24, 7.78], [-6.84, 1.08, 9.34], [-6.77, 4.35, 9.51], [-8.95, 6.26, 10.95], [-6.64, 3.22, 10.94], [-4.82, 2.99, 10.94], [-6.79, 4.41, 12.32], [-6.79, 1.25, 12.72], [-8.93, 3.16, 14.1], [-6.65, 0.08, 14.1], [-4.83, 6.19, 14.1], [-6.79, 1.25, 15.48], [-6.79, 4.41, 15.88], [-8.94, 0.0, 17.26], [-6.64, 3.24, 17.26], [-4.84, 3.03, 17.26], [-6.79, 4.41, 18.64], [-6.79, 1.25, 19.04], [-8.95, 3.1, 20.38], [-6.67, 0.04, 20.4], [-4.83, 6.18, 20.44], [-6.88, 1.17, 21.85], [-6.84, 4.27, 22.17], [-8.87, 6.21, 23.53], [-6.44, 3.11, 23.52], [-4.69, 2.8, 23.08], [-6.3, 4.47, 24.81], [-2.19, 1.74, 6.66], [-4.43, 3.22, 7.86], [-2.14, 0.27, 7.72], [-0.33, 6.24, 7.78], [-2.37, 1.08, 9.34], [-2.3, 4.35, 9.51], [-4.49, 6.26, 10.95], [-2.17, 3.22, 10.94], [-0.35, 2.99, 10.94], [-2.32, 4.41, 12.32], [-2.33, 1.25, 12.72], [-4.46, 3.16, 14.1], [-2.18, 0.08, 14.1], [-0.36, 6.19, 14.1], [-2.33, 1.25, 15.48], [-2.32, 4.41, 15.88], [-4.47, 0.0, 17.26], [-2.17, 3.24, 17.26], [-0.37, 3.03, 17.26], [-2.32, 4.41, 18.64], [-2.33, 1.25, 19.04], [-4.43, 3.13, 20.28], [-2.14, 0.08, 20.43], [-0.32, 6.13, 20.37], [-2.18, 1.27, 21.82], [-2.2, 4.43, 22.4], [-4.48, 0.01, 23.34], [-2.3, 3.35, 23.87], [-0.71, 4.01, 24.63], [-3.37, 4.46, 24.89], [-11.13, 1.74, 6.66], [-13.37, 3.22, 7.86], [-11.08, 0.27, 7.72], [-9.27, 6.24, 7.78], [-11.31, 1.08, 9.34], [-11.24, 4.35, 9.51], [-0.02, 6.26, 10.95], [-11.11, 3.22, 10.94], [-9.29, 2.99, 10.94], [-11.26, 4.41, 12.32], [-11.26, 1.25, 12.72], [-13.4, 3.16, 14.1], [-11.12, 0.08, 14.1], [-9.3, 6.19, 14.1], [-11.26, 1.25, 15.48], [-11.26, 4.41, 15.88], [-13.4, 0.0, 17.26], [-11.11, 3.24, 17.26], [-9.31, 3.03, 17.26], [-11.26, 4.41, 18.64], [-11.26, 1.25, 19.04], [-0.05, 3.13, 20.32], [-11.13, 0.04, 20.41], [-9.3, 6.12, 20.45], [-11.27, 1.18, 21.86], [-11.61, 4.18, 22.22], [-13.4, 0.04, 23.5], [-11.09, 3.15, 23.63], [-9.29, 3.15, 23.35], [-11.25, 4.53, 24.87], [-10.16, 1.61, 36.54], [-11.5, 0.48, 36.04], [-10.15, 3.51, 36.0], [-10.14, 5.5, 35.59], [-11.49, 0.85, 34.23], [-10.14, 5.96, 33.72], [-11.49, 2.81, 33.67], [-11.48, 4.76, 33.17], [-10.16, 0.13, 31.89], [-11.48, 5.25, 31.35], [-10.15, 2.09, 31.35], [-10.14, 4.05, 30.83], [-11.49, 5.73, 29.53], [-10.15, 4.53, 29.0], [-11.49, 1.38, 29.05], [-11.48, 3.32, 28.46], [-10.13, 5.01, 27.17], [-11.45, 3.76, 26.62], [-10.14, 0.65, 26.73], [-10.13, 2.54, 26.14], [-7.47, 1.61, 36.54], [-8.82, 0.48, 36.04], [-7.47, 3.51, 36.0], [-7.46, 5.5, 35.59], [-8.81, 0.85, 34.23], [-7.46, 5.96, 33.72], [-8.81, 2.81, 33.67], [-8.8, 4.76, 33.17], [-7.47, 0.13, 31.89], [-8.8, 5.25, 31.35], [-7.47, 2.09, 31.35], [-7.46, 4.05, 30.82], [-8.8, 5.74, 29.54], [-7.46, 4.54, 28.98], [-8.81, 1.38, 29.05], [-8.8, 3.33, 28.49], [-7.47, 5.01, 27.15], [-8.8, 3.7, 26.68], [-7.47, 0.66, 26.72], [-7.48, 2.55, 26.15], [-4.79, 1.61, 36.54], [-6.14, 0.48, 36.04], [-4.79, 3.51, 36.0], [-4.78, 5.5, 35.59], [-6.13, 0.85, 34.23], [-4.78, 5.96, 33.72], [-6.13, 2.81, 33.67], [-6.12, 4.76, 33.17], [-4.79, 0.13, 31.89], [-6.12, 5.25, 31.35], [-4.78, 2.09, 31.35], [-4.78, 4.05, 30.82], [-6.12, 5.74, 29.53], [-4.78, 4.53, 28.98], [-6.13, 1.39, 29.04], [-6.12, 3.33, 28.45], [-4.79, 5.01, 27.14], [-6.14, 3.76, 26.6], [-4.79, 0.68, 26.74], [-4.8, 2.56, 26.15], [-2.11, 1.61, 36.54], [-3.45, 0.48, 36.04], [-2.11, 3.51, 36.0], [-2.1, 5.5, 35.59], [-3.45, 0.85, 34.23], [-2.1, 5.96, 33.72], [-3.44, 2.81, 33.67], [-3.44, 4.76, 33.17], [-2.11, 0.13, 31.89], [-3.44, 5.25, 31.35], [-2.1, 2.09, 31.35], [-2.1, 4.05, 30.82], [-3.44, 5.73, 29.53], [-2.09, 4.52, 28.97], [-3.45, 1.38, 29.04], [-3.45, 3.32, 28.47], [-2.08, 4.98, 27.13], [-3.46, 3.76, 26.64], [-2.11, 0.61, 26.68], [-2.13, 2.53, 26.13], [-12.84, 1.61, 36.54], [-0.77, 0.48, 36.04], [-12.83, 3.51, 36.0], [-12.82, 5.5, 35.59], [-0.77, 0.85, 34.23], [-12.82, 5.96, 33.72], [-0.76, 2.81, 33.67], [-0.76, 4.76, 33.17], [-12.84, 0.13, 31.89], [-0.76, 5.25, 31.35], [-12.83, 2.09, 31.35], [-12.83, 4.05, 30.81], [-0.76, 5.74, 29.53], [-12.83, 4.52, 28.97], [-0.77, 1.38, 29.03], [-0.76, 3.33, 28.43], [-12.82, 4.98, 27.12], [-0.74, 3.7, 26.55], [-12.82, 0.65, 26.74], [-12.77, 2.52, 26.15]], "relaxed_positions_A": [[-6.66, 1.74, 6.66], [-8.9, 3.22, 7.86], [-6.61, 0.27, 7.72], [-4.8, 6.24, 7.78], [-6.84, 1.08, 9.34], [-6.77, 4.35, 9.51], [-8.95, 6.26, 10.95], [-6.64, 3.22, 10.94], [-4.82, 2.99, 10.94], [-6.79, 4.41, 12.32], [-6.79, 1.25, 12.72], [-8.93, 3.16, 14.1], [-6.65, 0.08, 14.1], [-4.83, 6.19, 14.1], [-6.79, 1.25, 15.48], [-6.79, 4.41, 15.88], [-8.94, 0.0, 17.26], [-6.64, 3.24, 17.26], [-4.84, 3.03, 17.26], [-6.79, 4.41, 18.64], [-6.79, 1.25, 19.04], [-8.94, 3.12, 20.45], [-6.65, 0.06, 20.41], [-4.83, 6.21, 20.43], [-6.88, 1.2, 21.81], [-6.83, 4.33, 22.2], [-8.85, 6.26, 23.54], [-6.41, 3.21, 23.57], [-4.7, 2.89, 23.07], [-6.26, 4.56, 24.82], [-2.19, 1.74, 6.66], [-4.43, 3.22, 7.86], [-2.14, 0.27, 7.72], [-0.33, 6.24, 7.78], [-2.37, 1.08, 9.34], [-2.3, 4.35, 9.51], [-4.49, 6.26, 10.95], [-2.17, 3.22, 10.94], [-0.35, 2.99, 10.94], [-2.32, 4.41, 12.32], [-2.33, 1.25, 12.72], [-4.46, 3.16, 14.1], [-2.18, 0.08, 14.1], [-0.36, 6.19, 14.1], [-2.33, 1.25, 15.48], [-2.32, 4.41, 15.88], [-4.47, 0.0, 17.26], [-2.17, 3.24, 17.26], [-0.37, 3.03, 17.26], [-2.32, 4.41, 18.64], [-2.33, 1.25, 19.04], [-4.41, 3.17, 20.33], [-2.13, 0.11, 20.44], [-0.32, 6.16, 20.35], [-2.17, 1.31, 21.79], [-2.16, 4.49, 22.42], [-4.48, 0.1, 23.39], [-2.25, 3.44, 23.92], [-0.71, 4.16, 24.67], [-3.37, 4.52, 24.88], [-11.13, 1.74, 6.66], [-13.37, 3.22, 7.86], [-11.08, 0.27, 7.72], [-9.27, 6.24, 7.78], [-11.31, 1.08, 9.34], [-11.24, 4.35, 9.51], [-0.02, 6.26, 10.95], [-11.11, 3.22, 10.94], [-9.29, 2.99, 10.94], [-11.26, 4.41, 12.32], [-11.26, 1.25, 12.72], [-13.4, 3.16, 14.1], [-11.12, 0.08, 14.1], [-9.3, 6.19, 14.1], [-11.26, 1.25, 15.48], [-11.26, 4.41, 15.88], [-13.4, 0.0, 17.26], [-11.11, 3.24, 17.26], [-9.31, 3.03, 17.26], [-11.26, 4.41, 18.64], [-11.26, 1.25, 19.04], [-0.04, 3.16, 20.38], [-11.11, 0.05, 20.41], [-9.3, 6.13, 20.39], [-11.21, 1.19, 21.82], [-11.58, 4.18, 22.26], [-13.33, 0.11, 23.5], [-11.04, 3.21, 23.71], [-9.27, 3.26, 23.37], [-11.26, 4.61, 24.89], [-10.16, 1.66, 36.56], [-11.5, 0.53, 36.05], [-10.15, 3.56, 36.01], [-10.15, 5.55, 35.6], [-11.5, 0.89, 34.24], [-10.14, 6.01, 33.74], [-11.49, 2.85, 33.68], [-11.48, 4.81, 33.19], [-10.16, 0.18, 31.9], [-11.48, 5.3, 31.37], [-10.15, 2.14, 31.36], [-10.15, 4.09, 30.84], [-11.49, 5.79, 29.54], [-10.15, 4.58, 29.0], [-11.49, 1.42, 29.04], [-11.49, 3.36, 28.48], [-10.13, 5.06, 27.19], [-11.46, 3.83, 26.64], [-10.15, 0.71, 26.71], [-10.14, 2.62, 26.12], [-7.48, 1.66, 36.56], [-8.82, 0.53, 36.05], [-7.47, 3.56, 36.01], [-7.46, 5.55, 35.6], [-8.81, 0.89, 34.24], [-7.46, 6.01, 33.74], [-8.81, 2.85, 33.68], [-8.8, 4.81, 33.19], [-7.48, 0.18, 31.9], [-8.8, 5.3, 31.37], [-7.47, 2.14, 31.36], [-7.46, 4.09, 30.84], [-8.8, 5.8, 29.54], [-7.46, 4.58, 28.99], [-8.81, 1.42, 29.03], [-8.81, 3.37, 28.49], [-7.48, 5.06, 27.17], [-8.8, 3.77, 26.68], [-7.47, 0.72, 26.7], [-7.48, 2.63, 26.13], [-4.8, 1.66, 36.56], [-6.14, 0.53, 36.05], [-4.79, 3.56, 36.01], [-4.78, 5.55, 35.6], [-6.13, 0.89, 34.24], [-4.78, 6.01, 33.74], [-6.13, 2.85, 33.68], [-6.12, 4.81, 33.19], [-4.8, 0.18, 31.9], [-6.12, 5.3, 31.37], [-4.79, 2.14, 31.36], [-4.78, 4.09, 30.83], [-6.12, 5.8, 29.54], [-4.78, 4.58, 28.99], [-6.13, 1.43, 29.04], [-6.12, 3.37, 28.46], [-4.79, 5.07, 27.17], [-6.14, 3.83, 26.62], [-4.8, 0.74, 26.74], [-4.81, 2.63, 26.12], [-2.11, 1.66, 36.56], [-3.46, 0.53, 36.05], [-2.11, 3.56, 36.01], [-2.1, 5.55, 35.6], [-3.45, 0.89, 34.24], [-2.1, 6.01, 33.74], [-3.45, 2.85, 33.68], [-3.44, 4.81, 33.19], [-2.11, 0.18, 31.9], [-3.44, 5.3, 31.37], [-2.11, 2.14, 31.36], [-2.1, 4.09, 30.83], [-3.44, 5.79, 29.54], [-2.1, 4.57, 28.98], [-3.44, 1.42, 29.03], [-3.45, 3.36, 28.47], [-2.08, 5.04, 27.15], [-3.46, 3.83, 26.64], [-2.11, 0.68, 26.68], [-2.12, 2.61, 26.12], [-12.84, 1.66, 36.56], [-0.77, 0.53, 36.05], [-12.83, 3.56, 36.01], [-12.83, 5.55, 35.6], [-0.77, 0.89, 34.24], [-12.82, 6.01, 33.74], [-0.76, 2.85, 33.68], [-0.76, 4.81, 33.19], [-12.84, 0.18, 31.9], [-0.76, 5.3, 31.37], [-12.83, 2.14, 31.36], [-12.83, 4.09, 30.83], [-0.76, 5.79, 29.53], [-12.83, 4.57, 28.98], [-0.77, 1.42, 29.02], [-0.76, 3.36, 28.45], [-12.82, 5.05, 27.15], [-0.73, 3.78, 26.58], [-12.82, 0.72, 26.74], [-12.78, 2.6, 26.13]], "largest_force_eV_per_A": 0.046}, "notes_on_the_results": {"known_limit": "Against measurements of liquid metals on crystals with a gap, this method's works of separation did worse than predicting no change. They are those of ideal, clean faces, and can be many times the measured ones, above all on diamond, SiC and nitrides. ", "warnings": ["The joined cell has rearranged, moving an atom of O in RbIO₃ by 1.6 Å, and another search could end elsewhere."]}, "run_times": ["structure search with the learned potential PET-MAD and D3 (190 atoms): 482 s on 16 vCPUs (AMD EPYC).", "r²SCAN+rVV10 potentials and edges of a bulk crystal in our DFT code (5 atoms): 5 s on 16 vCPUs (AMD EPYC).", "HSE06 band edges of a bulk crystal in our DFT code (5 atoms): 7 s on 16 vCPUs (AMD EPYC).", "r²SCAN+rVV10 relaxation of a slab in our DFT code, 3 runs (90 to 190 atoms): 180 to 810 s each on 16 vCPUs (AMD EPYC).", "r²SCAN+rVV10 single point of a slab in our DFT code (190 atoms): 359 s on 60 vCPUs (AMD EPYC).", "r²SCAN+rVV10 single point of a slab in our DFT code, 2 runs (90 to 100 atoms): 200 to 259 s each on 16 vCPUs (AMD EPYC, Intel Xeon)."]}